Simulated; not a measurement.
{"subject": "Diffusion of C as an interstitial along the coincidence interface of Al3Sc(111) with Ta-terminated WC-type TaN(0001)", "series": ["Interstitials diffusing along the coincidence interface of Al3Sc(111) with Ta-terminated WC-type TaN(0001), in which the moving element changes", "Diffusion of C as an interstitial along interfaces of Al3Sc (L12), in which the liner or cap changes"], "method": "Plane-wave PAW r²SCAN, at a cutoff of 510 eV, with no spin–orbit coupling, zero-point energy, tunnelling or entropy. The periodic cell has 156 sites and one defect, 10.0 Å from its images. Its size is fixed, as are the atoms at its second interface, 14.3 Å away through the Al3Sc and 11.1 Å on the other side. The perfect crystal's cell has 108 sites, and meshes that are about as dense. A learned potential proposed the defect's forms and the hops between them, some of several atoms at once, from 4.5 Å into the Al3Sc, where heights are negative, to 1.0 Å beyond the interface. The guest wasn't tried on the sites of the TaN or inside that, where it may lie lower. An optimiser of ours then relaxed on r²SCAN's forces the forms that might be lowest, and the forms and saddles of the lowest routes, aiming at 0.03 eV/Å, on 4 k-points and with a Gaussian smearing of 0.25 eV. Those runs had no spin. Hops in which atoms pass from site to site in a ring round the cell, or that take an antisite about half its width from the rest of the defect, were left out. Each relaxed hop was traced from end to end, in steps that move no atom by more than about 1 Å, so a short one may have no points but its ends and its top. No frequencies were calculated. Each energy is a single point on 27 k-points, with a search for lower electronic states, extrapolated from a smearing of 0.15 eV. There the program solves a few k-points and interpolates to the rest, and the search's trials take a coarser mesh. The other methods are such single points on r²SCAN's deciding structures, on 27 k-points, scaled to their own volume of Al3Sc: PBEsol (480 eV, lengths × 0.9961) and RPBE (480 eV, lengths × 1.0128). Lengths, charges and moments are r²SCAN's. A route is a chain of hops that carries C on without end, at least partly along the named direction, and its migration barrier is its highest point over that defect's lowest form. Each migration barrier counts from the lowest state in its own cell, so where the interface binds the mover it can have a higher one than the crystal and still carry more.", "known_errors": "In random cases without a gap, a second search, twice as hard and on another potential, changed the easiest direction's value by 0.03 eV on average (2% of the mean value), and by over 0.1 eV in 4 of 32, and the other direction's by 0.02 eV on average (1% of the mean value), and by over 0.1 eV in 3 of 32. In tests, mostly of metals' grain boundaries, a new search in a cell of about twice the area changed the easiest direction's value by 0.15 eV on average (8% of the mean value), and by over 0.1 eV in 7 of 12, and the other direction's by 0.13 eV on average (6% of the mean value), and by over 0.1 eV in 3 of 11. One ordered boundary or interface at 0 K isn't a real one, which is more disordered and has many routes.", "lab_check": "This sort missed its lab check, of activation energies along wires' interfaces. Differences between liners or caps were off by 0.39 eV, or 128% of their measured size. Real liners and caps are often amorphous, and ours are crystals.", "clean_interface": {"method": "r²SCAN", "surface_cells_of_wire_and_partner": [1, 4], "angle_between_their_shortest_lattice_vectors_deg": 0.0, "wire_strain_percent": 0, "partner_principal_strains_percent": [-1.6, -1.6], "wire_thickness_A": 14.3, "partner_thickness_A": 11.1, "wire_atoms_in_a_full_layer": 12, "wire_atoms_added_at_the_interface": 0, "wires_outer_layers": [{"atoms": 12, "spacing_from_the_partners_first_layer_A": 2.37}], "pairs_across_the_interface": {"Al-N": {"shortest_A": 3.78}, "Al-Ta": {"shortest_A": 2.82, "within_3.49_A": {"pairs_per_nm2": 31.1, "mean_A": 2.85}}, "Sc-N": {"shortest_A": 4.02}, "Sc-Ta": {"shortest_A": 3.06, "within_4.08_A": {"pairs_per_nm2": 10.4, "mean_A": 3.06}}}, "work_of_separation_J_m2": 4.36, "work_of_parting_one_layer_within_the_wire_J_m2": 2.73, "found_by": "learned potentials' searches over translations and the number of the wire's formula units, with the lowest forms relaxed in r²SCAN. The orientation and termination were chosen, and the interface was kept sharp."}, "in_the_perfect_crystal": [{"defect": "C as an interstitial", "searched": {"PET-MAD": {"starts": 29, "forms": 3, "paths": 36}, "r²SCAN": {"forms": 3, "paths": 3}}, "forms": [{"form": "A", "C": {"neighbours_A": {"Al": [2.03, 2.03, 2.03, 2.03], "Sc": [2.17, 2.17]}, "next_atom_beyond_those_A": 3.58, "Voronoi_volume_A3": 8.9, "Bader_charge_e": -3.26}, "over_the_lowest_form_eV": {"r²SCAN": 0.0}}, {"form": "B", "C": {"neighbours_A": {"Al": [1.88, 1.88, 2.11, 2.12]}, "next_atom_beyond_those_A": 2.43, "Voronoi_volume_A3": 9.7, "Bader_charge_e": -3.13}, "over_the_lowest_form_eV": {"r²SCAN": 1.51}}], "main_hops": [{"hop": 1, "between_forms": ["B", "B"], "atoms_that_move_A": [["C", 1.8]], "C_at_the_top": {"neighbours_A": {"Al": [1.91, 2.14, 2.17, 2.17, 2.21]}, "next_atom_beyond_those_A": 3.0, "Voronoi_volume_A3": 10.8}, "top_over_its_two_ends_eV": {"r²SCAN": [0.3, 0.3]}, "top_over_the_lowest_form_eV": {"r²SCAN": 1.81}}, {"hop": 2, "between_forms": ["A", "B"], "atoms_that_move_A": [["C", 1.61]], "C_at_the_top": {"neighbours_A": {"Al": [1.87, 1.87, 2.37], "Sc": [2.14, 2.33]}, "next_atom_beyond_those_A": 2.91, "Voronoi_volume_A3": 10.5, "Bader_charge_e": -2.75}, "top_over_its_two_ends_eV": {"r²SCAN": [1.98, 0.47]}, "top_over_the_lowest_form_eV": {"r²SCAN": 1.98}}], "lowest_route_in_any_direction": {"hops_in_a_repeat": 3, "repeat_A": 4.09, "highest_hop": 2, "migration_barrier_eV": {"r²SCAN": 1.98, "PBEsol": 1.91, "RPBE": 1.75}}}], "at_the_interface": [{"defect": "C as an interstitial", "searched": {"PET-MAD": {"starts": 122, "forms": 18, "paths": 97}, "r²SCAN": {"forms": 6, "paths": 4, "further_tops_looked_at": 8}}, "forms": [{"form": "A", "C": {"height_A": -0.23, "neighbours_A": {"Al": [1.98, 1.98], "Sc": [2.12], "Ta": [2.16, 2.2, 2.2]}, "next_atom_beyond_those_A": 3.31, "Voronoi_volume_A3": 9.4}, "over_the_lowest_form_eV": {"r²SCAN": 0.0}}, {"form": "B", "C": {"height_A": -0.34, "neighbours_A": {"Al": [2.04, 2.04, 2.04], "Ta": [2.24, 2.24, 2.25]}, "next_atom_beyond_those_A": 3.28, "Voronoi_volume_A3": 9.8}, "over_the_lowest_form_eV": {"r²SCAN": 1.1}}, {"form": "C", "C": {"height_A": -0.23, "neighbours_A": {"Al": [1.87], "Ta": [1.96]}, "next_atom_beyond_those_A": 2.34, "Voronoi_volume_A3": 11.2}, "atoms_between_sites": ["Al", "C"], "host_atoms_well_off_their_sites": 1, "over_the_lowest_form_eV": {"r²SCAN": 1.85}}, {"form": "D", "C": {"height_A": -0.23, "neighbours_A": {"Al": [1.87], "Ta": [1.96]}, "next_atom_beyond_those_A": 2.34, "Voronoi_volume_A3": 11.2}, "atoms_between_sites": ["Al", "C"], "host_atoms_well_off_their_sites": 1, "over_the_lowest_form_eV": {"r²SCAN": 1.85}}], "main_hops": [{"hop": 1, "between_forms": ["B", "D"], "atoms_that_move_A": [["C", 1.31]], "C_at_the_top": {"height_A": -0.28, "neighbours_A": {"Al": [1.9], "Ta": [1.99]}, "next_atom_beyond_those_A": 2.25, "Voronoi_volume_A3": 11.2}, "top_over_its_two_ends_eV": {"r²SCAN": [0.78, 0.02]}, "top_over_the_lowest_form_eV": {"r²SCAN": 1.87}}, {"hop": 2, "between_forms": ["B", "C"], "atoms_that_move_A": [["C", 1.31]], "C_at_the_top": {"height_A": -0.28, "neighbours_A": {"Al": [1.9], "Ta": [1.99]}, "next_atom_beyond_those_A": 2.26, "Voronoi_volume_A3": 11.2}, "top_over_its_two_ends_eV": {"r²SCAN": [0.78, 0.02]}, "top_over_the_lowest_form_eV": {"r²SCAN": 1.88}}, {"hop": 3, "between_forms": ["A", "C"], "atoms_that_move_A": [["C", 2.28], ["Al", 0.8]], "C_at_the_top": {"height_A": -0.13, "neighbours_A": {"Al": [1.85], "Ta": [1.94]}, "next_atom_beyond_those_A": 2.26, "Voronoi_volume_A3": 11.1}, "top_over_its_two_ends_eV": {"r²SCAN": [1.9, 0.05]}, "top_over_the_lowest_form_eV": {"r²SCAN": 1.9}}, {"hop": 4, "between_forms": ["A", "D"], "atoms_that_move_A": [["C", 2.27], ["Al", 0.8]], "C_at_the_top": {"height_A": -0.13, "neighbours_A": {"Al": [1.85], "Ta": [1.94]}, "next_atom_beyond_those_A": 2.26, "Voronoi_volume_A3": 11.1}, "top_over_its_two_ends_eV": {"r²SCAN": [1.9, 0.05]}, "top_over_the_lowest_form_eV": {"r²SCAN": 1.9}}], "lowest_route_along_[10-1]": {"hops_in_a_repeat": 4, "repeat_A": {"[10-1]": 5.78, "[-12-1]": 0.0}, "highest_hop": 4, "migration_barrier_eV": {"r²SCAN": 1.9, "PBEsol": 1.94, "RPBE": 1.75}}, "lowest_route_along_[-12-1]": {"hops_in_a_repeat": 4, "repeat_A": {"[10-1]": 2.89, "[-12-1]": 5.0}, "highest_hop": 4, "migration_barrier_eV": {"r²SCAN": 1.9, "PBEsol": 1.94, "RPBE": 1.75}}}], "result": {"in the perfect crystal": {"migration_barrier_eV": {"r²SCAN": 1.98, "PBEsol": 1.91, "RPBE": 1.75}}, "along [10-1]": {"migration_barrier_eV": {"r²SCAN": 1.9, "PBEsol": 1.94, "RPBE": 1.75}}, "along [-12-1]": {"migration_barrier_eV": {"r²SCAN": 1.9, "PBEsol": 1.94, "RPBE": 1.75}}, "segregation_energy_eV_negative_if_bound": {"r²SCAN": -0.63, "PBEsol": -0.72, "RPBE": -0.61}, "easiest_top_over_the_lowest_state_in_the_perfect_crystal_eV": {"r²SCAN": 1.27, "PBEsol": 1.22, "RPBE": 1.14}, "easiest_direction_less_the_perfect_crystal_eV": {"r²SCAN": -0.08, "PBEsol": 0.03, "RPBE": -0.01}, "agreement": "In r²SCAN the migration barrier is lower along the interface. In PBEsol and RPBE the difference is within 0.05 eV of zero. They span 0.11 eV, or 138% of the largest.", "with_the_segregation_energy_counted": {"about": "That difference plus the segregation energy is the change in the activation energy of the flux that this defect carries, while it's dilute and in equilibrium with the perfect crystal. A strongly bound one soon fills its sites, and then gains less. Another defect may carry more.", "easiest_direction_less_the_perfect_crystal_eV": {"r²SCAN": -0.71, "PBEsol": -0.69, "RPBE": -0.61}, "agreement": "The methods agree on the sign. In r²SCAN, PBEsol and RPBE that flux has a lower activation energy along the interface. They span 0.10 eV, or 14% of the largest."}, "log10_rates": {"about": "The common logarithm of (kT/h) exp(−E/kT), per second, with that migration barrier as E. The prefactor is assumed, and entropies and correlation are left out, so it may be off by a few powers of ten. It's for a defect that is already there.", "at_100_C": {"easiest direction": {"r²SCAN": -12.8, "PBEsol": -13.3, "RPBE": -10.7, "spread": 2.6}, "perfect crystal": {"r²SCAN": -13.9, "PBEsol": -12.9, "RPBE": -10.7, "spread": 3.2}}, "at_400_C": {"easiest direction": {"r²SCAN": -1.1, "PBEsol": -1.4, "RPBE": 0.0, "spread": 1.4}, "perfect crystal": {"r²SCAN": -1.7, "PBEsol": -1.2, "RPBE": 0.0, "spread": 1.7}}}}, "structures": {"of": "C as an interstitial, at the interface, relaxed in r²SCAN", "cell_A": [[8.6688, 5.0049, 0.0], [-8.6688, 5.0049, 0.0], [-2.8896, 1.6683, 25.4146]], "interface_at_z_A": 12.71, "symbols": "Sc Al Al Al N N N N Ta Ta Ta Ta Sc Al Al Al N N N N Ta Ta Ta Ta Sc Al Al Al N N N N Ta Ta Ta Ta Sc Al Al Al Sc Al Al Al Sc Al Al Al Sc Al Al Al Sc Al Al Al Ta Ta Ta Ta N N N N Ta Ta Ta Ta N N N N Ta Ta Ta Ta Sc Al Al Al Sc Al Al Al Sc Al Al Al Sc Al Al Al Sc Al Al Al Ta Ta Ta Ta N N N N Ta Ta Ta Ta N N N N Ta Ta Ta Ta Sc Al Al Al Sc Al Al Al Sc Al Al Al Sc Al Al Al Sc Al Al Al Ta Ta Ta Ta N N N N Ta Ta Ta Ta N N N N Ta Ta Ta Ta C", "lowest_form_A": [[1.45, 2.5, 25.11], [-2.83, 4.97, 24.92], [-1.44, 2.57, 24.92], [-0.06, 4.97, 24.92], [1.45, 2.5, 21.14], [-2.9, 5.01, 21.14], [-1.44, 2.5, 21.14], [0.01, 5.01, 21.14], [-0.0, 3.34, 22.6], [-4.33, 5.84, 22.64], [-2.89, 3.34, 22.6], [-1.44, 5.84, 22.6], [-1.44, 7.51, 25.11], [-5.72, 9.98, 24.92], [-4.33, 7.58, 24.92], [-2.94, 9.98, 24.92], [-1.44, 7.51, 21.14], [-5.78, 10.02, 21.14], [-4.33, 7.5, 21.14], [-2.88, 10.02, 21.14], [-2.89, 8.35, 22.6], [-7.22, 10.85, 22.64], [-5.78, 8.35, 22.6], [-4.33, 10.84, 22.6], [4.34, 7.51, 25.11], [0.06, 9.98, 24.92], [1.45, 7.58, 24.92], [2.84, 9.98, 24.92], [4.34, 7.51, 21.14], [-0.0, 10.02, 21.14], [1.45, 7.5, 21.14], [2.9, 10.02, 21.14], [2.89, 8.35, 22.6], [-1.44, 10.85, 22.64], [0.0, 8.35, 22.6], [1.45, 10.84, 22.6], [-1.44, 4.18, 1.95], [2.87, 1.68, 1.98], [1.45, 4.15, 1.98], [0.02, 1.68, 1.98], [1.45, 2.51, 4.32], [-2.88, 5.01, 4.34], [-1.44, 2.52, 4.34], [0.0, 5.01, 4.34], [4.34, 0.84, 6.69], [0.01, 3.34, 6.69], [1.45, 0.83, 6.7], [2.9, 3.34, 6.7], [-1.42, 4.18, 9.08], [2.93, 1.65, 9.07], [1.48, 4.19, 9.06], [0.0, 1.67, 9.06], [1.46, 2.5, 11.34], [-2.84, 4.93, 11.51], [-1.43, 2.54, 11.57], [0.04, 4.98, 11.54], [-0.0, 3.36, 13.91], [-4.36, 5.83, 13.86], [-2.89, 3.32, 13.91], [-1.45, 5.85, 13.91], [1.44, 2.51, 15.37], [-2.89, 5.01, 15.36], [-1.44, 2.5, 15.36], [0.01, 5.01, 15.36], [0.0, 3.34, 16.8], [-4.34, 5.84, 16.8], [-2.89, 3.34, 16.8], [-1.44, 5.84, 16.8], [1.44, 2.51, 18.25], [-2.89, 5.01, 18.25], [-1.44, 2.5, 18.25], [0.0, 5.01, 18.25], [0.0, 3.34, 19.7], [-4.33, 5.84, 19.71], [-2.89, 3.34, 19.7], [-1.44, 5.84, 19.7], [-4.33, 9.18, 1.95], [-0.02, 6.69, 1.98], [-1.44, 9.15, 1.98], [-2.87, 6.69, 1.98], [-1.44, 7.51, 4.32], [-5.76, 10.01, 4.34], [-4.33, 7.52, 4.34], [-2.89, 10.02, 4.34], [1.46, 5.84, 6.7], [-2.88, 8.36, 6.69], [-1.43, 5.84, 6.68], [0.01, 8.35, 6.69], [-4.31, 9.2, 9.08], [0.04, 6.66, 9.02], [-1.44, 9.22, 9.02], [-2.88, 6.68, 9.0], [-1.41, 7.53, 11.27], [-5.74, 10.01, 11.57], [-4.38, 7.59, 11.51], [-2.89, 10.06, 11.54], [-2.88, 8.33, 13.91], [-7.22, 10.86, 13.83], [-5.8, 8.35, 13.91], [-4.32, 10.84, 13.91], [-1.44, 7.51, 15.37], [-5.78, 10.02, 15.36], [-4.33, 7.5, 15.36], [-2.88, 10.02, 15.36], [-2.89, 8.35, 16.8], [-7.22, 10.85, 16.79], [-5.78, 8.35, 16.8], [-4.33, 10.85, 16.8], [-1.44, 7.51, 18.25], [-5.78, 10.01, 18.25], [-4.33, 7.51, 18.25], [-2.89, 10.01, 18.25], [-2.89, 8.34, 19.7], [-7.22, 10.85, 19.71], [-5.78, 8.35, 19.7], [-4.33, 10.85, 19.7], [1.45, 9.18, 1.95], [5.76, 6.69, 1.98], [4.34, 9.15, 1.98], [2.91, 6.69, 1.98], [4.34, 7.52, 4.32], [0.01, 10.01, 4.34], [1.45, 7.52, 4.34], [2.89, 10.01, 4.34], [7.23, 5.86, 6.7], [2.89, 8.35, 6.69], [4.35, 5.85, 6.69], [5.79, 8.36, 6.7], [1.43, 9.17, 9.09], [5.81, 6.7, 9.06], [4.34, 9.23, 9.07], [2.89, 6.68, 9.06], [4.34, 7.53, 11.34], [0.03, 10.01, 11.57], [1.46, 7.54, 11.57], [2.82, 9.97, 11.57], [2.9, 8.34, 13.92], [-1.44, 10.84, 13.83], [0.03, 8.36, 13.91], [1.45, 10.86, 13.92], [4.34, 7.5, 15.37], [-0.0, 10.02, 15.36], [1.45, 7.5, 15.36], [2.88, 10.01, 15.38], [2.89, 8.34, 16.8], [-1.44, 10.85, 16.79], [0.0, 8.34, 16.8], [1.44, 10.85, 16.8], [4.34, 7.51, 18.25], [-0.0, 10.01, 18.25], [1.44, 7.51, 18.25], [2.89, 10.01, 18.25], [2.89, 8.34, 19.7], [-1.44, 10.85, 19.71], [0.0, 8.35, 19.7], [1.45, 10.85, 19.7], [-2.92, 6.66, 12.48]], "top_of_the_easiest_route_A": [[1.45, 2.5, 25.11], [-2.83, 4.97, 24.92], [-1.44, 2.57, 24.92], [-0.06, 4.97, 24.92], [1.45, 2.5, 21.14], [-2.9, 5.01, 21.14], [-1.44, 2.5, 21.14], [0.01, 5.01, 21.14], [-0.0, 3.34, 22.6], [-4.33, 5.84, 22.64], [-2.89, 3.34, 22.6], [-1.44, 5.84, 22.6], [-1.44, 7.51, 25.11], [-5.72, 9.98, 24.92], [-4.33, 7.58, 24.92], [-2.94, 9.98, 24.92], [-1.44, 7.51, 21.14], [-5.78, 10.02, 21.14], [-4.33, 7.5, 21.14], [-2.88, 10.02, 21.14], [-2.89, 8.35, 22.6], [-7.22, 10.85, 22.64], [-5.78, 8.35, 22.6], [-4.33, 10.84, 22.6], [4.34, 7.51, 25.11], [0.06, 9.98, 24.92], [1.45, 7.58, 24.92], [2.84, 9.98, 24.92], [4.34, 7.51, 21.14], [-0.0, 10.02, 21.14], [1.45, 7.5, 21.14], [2.9, 10.02, 21.14], [2.89, 8.35, 22.6], [-1.44, 10.85, 22.64], [0.0, 8.35, 22.6], [1.45, 10.84, 22.6], [-1.48, 4.16, 1.94], [2.84, 1.67, 1.96], [1.41, 4.14, 1.97], [-0.01, 1.67, 1.97], [1.39, 2.49, 4.3], [-2.94, 4.99, 4.32], [-1.5, 2.5, 4.33], [-0.06, 4.99, 4.33], [4.25, 0.8, 6.66], [-0.07, 3.31, 6.68], [1.35, 0.78, 6.64], [2.82, 3.33, 6.65], [-1.52, 4.15, 9.06], [2.69, 1.64, 8.88], [1.35, 4.18, 9.04], [-0.14, 1.62, 9.04], [1.3, 2.45, 11.29], [-2.9, 4.88, 11.54], [-1.52, 2.51, 11.55], [-0.09, 5.0, 11.56], [0.01, 3.35, 13.9], [-4.32, 5.82, 13.83], [-2.9, 3.34, 13.91], [-1.43, 5.85, 13.92], [1.48, 2.52, 15.34], [-2.88, 5.01, 15.36], [-1.43, 2.51, 15.36], [0.01, 5.01, 15.35], [0.02, 3.34, 16.79], [-4.32, 5.85, 16.8], [-2.88, 3.34, 16.8], [-1.43, 5.84, 16.81], [1.46, 2.51, 18.25], [-2.88, 5.01, 18.26], [-1.43, 2.51, 18.25], [0.01, 5.01, 18.25], [0.01, 3.34, 19.7], [-4.33, 5.84, 19.71], [-2.88, 3.34, 19.7], [-1.44, 5.84, 19.71], [-4.37, 9.17, 1.94], [-0.05, 6.68, 1.97], [-1.48, 9.14, 1.97], [-2.9, 6.68, 1.97], [-1.5, 7.49, 4.31], [-5.83, 10.0, 4.32], [-4.39, 7.5, 4.32], [-2.95, 9.99, 4.33], [1.37, 5.82, 6.69], [-2.97, 8.32, 6.67], [-1.52, 5.8, 6.67], [-0.08, 8.31, 6.69], [-4.43, 9.17, 9.02], [-0.09, 6.64, 9.06], [-1.56, 9.18, 9.07], [-2.97, 6.64, 8.96], [-1.65, 7.48, 11.35], [-5.83, 9.95, 11.52], [-4.65, 7.18, 11.04], [-2.99, 10.01, 11.56], [-2.77, 8.42, 14.06], [-7.2, 10.82, 13.83], [-5.7, 8.32, 13.85], [-4.31, 10.85, 13.92], [-1.4, 7.5, 15.43], [-5.76, 10.0, 15.35], [-4.3, 7.51, 15.38], [-2.88, 10.07, 15.43], [-2.87, 8.35, 16.85], [-7.21, 10.85, 16.79], [-5.76, 8.35, 16.79], [-4.32, 10.86, 16.81], [-1.43, 7.51, 18.27], [-5.77, 10.02, 18.25], [-4.33, 7.51, 18.26], [-2.88, 10.02, 18.27], [-2.88, 8.35, 19.71], [-7.22, 10.85, 19.71], [-5.77, 8.35, 19.7], [-4.33, 10.85, 19.71], [1.41, 9.17, 1.94], [5.73, 6.68, 1.97], [4.3, 9.14, 1.97], [2.88, 6.68, 1.98], [4.28, 7.49, 4.31], [-0.06, 9.99, 4.32], [1.39, 7.5, 4.33], [2.82, 9.99, 4.32], [7.14, 5.81, 6.69], [2.81, 8.32, 6.68], [4.25, 5.82, 6.67], [5.7, 8.32, 6.68], [1.33, 9.14, 9.06], [5.69, 6.66, 9.03], [4.23, 9.21, 9.06], [2.78, 6.65, 9.05], [4.25, 7.47, 11.33], [-0.06, 9.93, 11.57], [1.34, 7.48, 11.55], [2.72, 9.9, 11.56], [2.89, 8.32, 13.9], [-1.42, 10.88, 13.83], [0.03, 8.34, 13.92], [1.47, 10.85, 13.89], [4.34, 7.51, 15.37], [0.02, 10.03, 15.36], [1.46, 7.5, 15.37], [2.91, 10.02, 15.35], [2.9, 8.35, 16.8], [-1.42, 10.86, 16.8], [0.02, 8.35, 16.81], [1.46, 10.86, 16.79], [4.34, 7.52, 18.26], [0.01, 10.02, 18.25], [1.46, 7.51, 18.25], [2.9, 10.02, 18.25], [2.9, 8.35, 19.7], [-1.44, 10.85, 19.71], [0.01, 8.35, 19.71], [1.45, 10.85, 19.7], [-3.7, 7.59, 12.57]]}, "run_times": ["search for forms and paths on the learned potential PET-MAD (157 atoms): 969 s on 16 vCPUs (Intel Xeon).", "r²SCAN relaxations of forms, paths and saddles in the DFT code, 20 runs (109 to 157 atoms): 192 to 6,093 s each on 8 vCPUs (AMD EPYC, Intel Xeon).", "search for forms and paths on the learned potential PET-MAD, 13 runs (109 to 157 atoms): 3 to 1,370 s each on 8 vCPUs (AMD EPYC, Intel Xeon).", "r²SCAN single point, with a search for lower electronic states, in the DFT code, 9 runs (156 to 157 atoms): 46 to 57 s each on one H100.", "PBEsol stresses of the perfect crystal, for its lattice, in the DFT code (4 atoms): 5 s on 16 vCPUs (AMD EPYC).", "PBEsol single point, with a search for lower electronic states, in the DFT code, 3 runs (157 atoms): 24 to 27 s each on one H100.", "RPBE stresses of the perfect crystal, for its lattice, in the DFT code (4 atoms): 5 s on 16 vCPUs (AMD EPYC).", "RPBE single point, with a search for lower electronic states, in the DFT code, 4 runs (156 to 157 atoms): 26 to 33 s each on one H100.", "PBEsol single point, with a search for lower electronic states, in the DFT code (156 atoms): 24 s on one H200.", "r²SCAN single point, with a search for lower electronic states, in the DFT code, 5 runs (108 to 109 atoms): 342 to 1,072 s each on 8 vCPUs (AMD EPYC, Intel Xeon).", "PBEsol single point, with a search for lower electronic states, in the DFT code, 3 runs (108 to 109 atoms): 115 to 136 s each on 8 vCPUs (AMD EPYC, Intel Xeon).", "RPBE single point, with a search for lower electronic states, in the DFT code, 3 runs (108 to 109 atoms): 118 to 136 s each on 8 vCPUs (AMD EPYC, Intel Xeon)."]}